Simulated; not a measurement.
{"material": "I4/m Nb₄N₅(001) on Fm-3m ScN(100)", "family": "metals on semiconductors and insulators", "design": {"substrate": "ScN", "film": "Nb4N5", "fit": 1}, "method": "One abrupt interface between two stoichiometric slabs in vacuum, at 0 K, with the film strained to the substrate. Indices are on the axes of each space group's standard setting. Each crystal was relaxed beforehand in r²SCAN+rVV10 in VASP. The learned potential PET-MAD ranked its faces and endings, and with D3 chose the arrangement, and but for magnetic metals and some other magnets set the film's thinning and inner displacements and each slab's far face, which DFT holds as they are. r²SCAN+rVV10 in our DFT code (PAW, 480 eV, dipole correction) relaxed up to 6 Å on each side of the interface, and the same atoms of each slab alone, for up to three pairs of endings. The values are those of the pair with the highest work of separation less the cost of its two cuts, which is the potential's less what the bare slabs gain in DFT. Band edges are those of the unstrained bulk crystals in HSE06, plus any spin–orbit shift from r²SCAN in VASP, lined up by the atoms' potentials in each slab's middle, and followed to the interface along any field there.", "check_against_measurements": {"summary": "The barriers were compared with published measurements on 249 pairs, whatever face was measured and with a pair's two barriers related by its measured gap, and were 0.45 eV off for electrons and 0.53 for holes (root mean square), with the largest misses on wide gaps. Their differences between two substrates under one metal beat predicting none, though for electrons only narrowly without the gaps of over 5 eV, but those between two metals on one substrate didn't: they were 0.44 eV off against 0.38, though 70% of those measured at 0.2 eV or more had the right sign. The works were compared with those of 62 pairs, mostly from liquid drops on ceramics or glass and then raised by 28% (the median by which the solid metals' calculated surface energies exceed their liquids' measured surface tensions), and were 0.76 J/m² too high on average, most of all on nitrides, SiC and diamond, and their differences were worse than predicting none (1.04 against 0.54 J/m²). The dipole is unchecked. Where two metals' barriers were calculated to differ by 0.65 eV or more, the measured difference was typically a third of that, so a ranking of metals is the calculation's, and may not hold in real contacts. The 25 electron barriers that were calculated at 0.6 eV or less, with 1.5 eV or more for holes, were 0.5 eV too low on average. About a fifth of the library was added after this comparison: most of its magnets, ordered alloys and semimetals, every crystal of over 24 atoms, and those with Pr, Nd or a noble gas. Eleven electron barriers with those metals, seven of them Cr's, were then 0.77 eV off, or 0.43 without Cr on BN, which was 2.2 eV too low. Three more were stopped unfinished.", "properties": {"electron barrier": {"bar": "missed, with an error in a change of substrate of 0.63 eV, against a bar of 0.40 and 1.31 for predicting no change", "least_change_taken_as_resolved": "0.65 eV"}, "hole barrier": {"bar": "missed, with an error in a change of substrate of 0.80 eV, against a bar of 0.40 and 1.71 for predicting no change", "least_change_taken_as_resolved": "0.8 eV"}}, "failed": {"a barrier's change between two metals on one substrate": "an error of 0.44 eV, against a bar of 0.40 and 0.38 for predicting no change", "work of separation": "an error in a change of 1.04 J/m², against a bar of 0.45 and 0.54 for predicting no change"}}, "known_limit": "Against measurements of liquid metals on crystals with a gap, this method's works of separation did worse than predicting no change. They are those of ideal, clean faces, and can be many times the measured ones, above all on diamond, SiC and nitrides. Our DFT code often warns that a k-mesh, which is shifted off Γ, lacks the crystal's symmetry. For 107 bulk crystals with that warning, the HSE06 gaps were within 0.1 eV of VASP's. Its effect on the slabs is untested.", "warnings": ["Nothing tests how far the two crystals would react in time, or whether this interface could be grown. Other faces, endings or oxygen contents can give very different values."], "caution": "Some of these results are doubtful; see the notes after them.", "substrate": {"formula": "ScN", "space_group": "Fm-3m", "lattice_lengths_A": [4.503, 4.503, 4.503], "face": "(100)", "cells_in_the_ending": 1, "outer_planes_before_relaxing": "ScN, ScN at 2.3 Å", "on_the_relaxed_bare_face": "each element's outermost atom lies at a depth of 0.0 Å for N and 0.0 Å for Sc", "hse06_gap_eV": 0.92, "r2scan_rvv10_gap_without_spin_orbit_coupling_eV": 0.32, "spin_orbit_coupling_included": false, "bare_ionisation_energy_eV": 4.23, "bare_electron_affinity_eV": 3.3}, "film": {"formula": "Nb4N5", "space_group": "I4/m", "lattice_lengths_A": [6.866, 6.866, 4.275], "face": "(001)", "cells_in_the_ending": 1, "outer_planes_before_relaxing": "Nb₄N₅, Nb₄N₅ at 2.1 Å", "on_the_relaxed_bare_face": "each element's outermost atom lies at a depth of 0.0 Å for N and 0.2 Å for Nb", "note": "The lattice lengths are the unstrained crystal's, and the bare levels the strained film's.", "bare_work_function_eV": 3.16}, "fit": "1 cell of Nb₄N₅(001) on 5 of ScN(100), with [010] along [01-3], in 50.7 Å² and 154 atoms; the film is strained by +3.7% and +3.7% in the plane and −1.8% along its normal", "values": {"electron_barrier_eV": 0.01, "hole_barrier_eV": 0.92, "work_of_separation_J_per_m2": 3.4, "shortest_distance_across_A": 2.16, "interface_dipole_eV": -0.15}, "standard_errors": {"electron_barrier_eV": 0.2, "hole_barrier_eV": 0.2, "interface_dipole_eV": 0.2}, "definitions": {"electron_barrier_eV": "The substrate's conduction edge less the Fermi level.", "hole_barrier_eV": "The Fermi level less the substrate's valence edge.", "work_of_separation_J_per_m2": "The energy to part the interface into two relaxed slabs, with the film still strained.", "shortest_distance_across_A": "The shortest distance between an atom of the substrate and one of the film.", "interface_dipole_eV": "How far joining raises the film's levels against the substrate's, from where a common vacuum level puts them.", "standard_errors": "Rough allowances for tied endings, a field in a slab, charge in r²SCAN's bands or a semimetal's gap on the k-mesh. They aren't statistical, and leave out the method's own error."}, "search": ["the learned potential PET-MAD, with D3's dispersion, relaxed 32 placings, and has a work of separation of 3.48 J/m² for this one", "ScN ends, before relaxing and in one cell of its face, in ScN, ScN at 2.3 Å", "Nb₄N₅ ends, before relaxing and in one cell of its face, in Nb₄N₅, Nb₄N₅ at 2.1 Å"], "other_endings": [], "bonding": "shortest distance across 2.16 Å (Nb–N, the film's atom first); contacts within 1.17 times their covalent radii and 0.7 Å of both atoms' shortest: Nb–N 7.9 per nm² at 2.16–2.17 Å, N–Sc 9.9 per nm² at 2.17–2.23 Å", "structure": {"cell_A": [[3.184, 6.369, 0.0], [-6.369, 3.184, 0.0], [0.0, 0.0, 46.08]], "symbols": "Sc N Sc N Sc N Sc N Sc N Sc N Sc N Sc N Sc N Sc N Sc N Sc N Sc N Sc N Sc N Sc N Sc N Sc N Sc N Sc N Sc N Sc N Sc N Sc N Sc N Sc N Sc N Sc N Sc N Sc N Sc N Sc N Sc N Sc N Sc N Sc N Sc N Sc N Sc N Sc N Sc N Sc N Sc N Sc N Sc N Sc N Sc N Sc N Sc N Sc N Nb Nb Nb Nb N N N N N Nb Nb Nb Nb N N N N N Nb Nb Nb Nb N N N N N Nb Nb Nb Nb N N N N N Nb Nb Nb Nb N N N N N Nb Nb Nb Nb N N N N N", "substrate_atoms": 100, "positions_from_the_learned_potential_A": [[-1.59, 4.78, 6.66], [-3.18, 3.18, 6.63], [-3.18, 3.18, 8.83], [-1.59, 4.78, 8.82], [-1.59, 4.78, 11.05], [-3.18, 3.18, 11.05], [-3.18, 3.18, 13.3], [-1.59, 4.78, 13.3], [-1.59, 4.78, 15.55], [-3.18, 3.18, 15.55], [-3.18, 3.18, 17.81], [-1.59, 4.78, 17.81], [-1.59, 4.78, 20.06], [-3.18, 3.18, 20.06], [-3.19, 3.19, 22.27], [-1.59, 4.78, 22.27], [-1.59, 4.78, 24.48], [-3.19, 3.18, 24.5], [-3.13, 3.22, 26.69], [-1.59, 4.78, 26.61], [-1.59, 7.96, 6.66], [-3.18, 6.37, 6.63], [-3.18, 6.37, 8.83], [-1.59, 7.96, 8.82], [-1.59, 7.96, 11.05], [-3.18, 6.37, 11.05], [-3.18, 6.37, 13.3], [-1.59, 7.96, 13.3], [-1.59, 7.96, 15.55], [-3.18, 6.37, 15.55], [-3.18, 6.37, 17.81], [-1.59, 7.96, 17.81], [-1.59, 7.96, 20.06], [-3.18, 6.37, 20.06], [-3.18, 6.37, 22.27], [-1.6, 7.96, 22.29], [-1.59, 7.96, 24.49], [-3.2, 6.38, 24.52], [-3.14, 6.32, 26.76], [-1.6, 7.95, 26.76], [-4.78, 4.78, 6.66], [-3.18, 9.55, 6.63], [-6.37, 3.18, 8.83], [-4.78, 4.78, 8.82], [-4.78, 4.78, 11.05], [0.0, 0.0, 11.05], [-6.37, 3.18, 13.3], [-4.78, 4.78, 13.3], [-4.78, 4.78, 15.55], [-6.37, 3.18, 15.55], [-6.37, 3.18, 17.81], [-4.78, 4.78, 17.81], [-4.78, 4.78, 20.06], [-6.37, 3.18, 20.06], [-3.18, 9.55, 22.27], [-4.78, 4.78, 22.29], [-4.78, 4.79, 24.49], [0.0, 0.0, 24.51], [-6.37, 3.19, 26.66], [-4.78, 4.76, 26.8], [1.59, 4.78, 6.66], [0.0, 3.18, 6.63], [0.0, 3.18, 8.83], [1.59, 4.78, 8.82], [1.59, 4.78, 11.05], [0.0, 3.18, 11.05], [0.0, 3.18, 13.3], [1.59, 4.78, 13.3], [1.59, 4.78, 15.55], [0.0, 3.18, 15.55], [0.0, 3.18, 17.81], [1.59, 4.78, 17.81], [1.59, 4.78, 20.06], [0.0, 3.18, 20.06], [0.0, 3.18, 22.27], [1.59, 4.78, 22.29], [1.59, 4.76, 24.49], [0.02, 3.18, 24.52], [-0.04, 3.23, 26.76], [1.6, 4.79, 26.8], [-1.59, 1.59, 6.66], [0.0, 6.37, 6.63], [0.0, 6.37, 8.83], [-1.59, 1.59, 8.82], [-1.59, 1.59, 11.05], [0.0, 6.37, 11.05], [0.0, 6.37, 13.3], [-1.59, 1.59, 13.3], [-1.59, 1.59, 15.55], [0.0, 6.37, 15.55], [0.0, 6.37, 17.81], [-1.59, 1.59, 17.81], [-1.59, 1.59, 20.06], [0.0, 6.37, 20.06], [0.0, 6.37, 22.27], [-1.59, 1.59, 22.28], [-1.6, 1.59, 24.49], [0.01, 6.38, 24.5], [-0.05, 6.33, 26.7], [-1.58, 1.61, 26.76], [-3.25, 6.51, 39.22], [0.1, 3.01, 39.22], [-3.1, 3.38, 39.21], [-0.11, 6.15, 39.21], [-1.6, 4.79, 39.42], [1.48, 4.68, 39.45], [-4.67, 4.86, 39.45], [-1.46, 7.77, 39.37], [-1.69, 1.81, 39.36], [-1.44, 1.47, 37.3], [-1.74, 8.08, 37.3], [1.68, 4.91, 37.28], [-4.86, 4.63, 37.27], [-3.18, 9.55, 37.28], [-3.2, 3.15, 37.29], [0.02, 6.4, 37.3], [0.05, 3.16, 37.28], [-3.23, 6.39, 37.28], [-3.04, 6.32, 35.18], [-0.15, 3.24, 35.18], [-3.14, 3.32, 35.16], [-0.05, 6.23, 35.16], [-1.59, 4.78, 35.16], [1.54, 4.67, 35.17], [-4.73, 4.89, 35.17], [-1.47, 7.91, 35.19], [-1.72, 1.64, 35.19], [-1.47, 1.52, 33.1], [-1.71, 8.02, 33.1], [1.67, 4.94, 33.09], [-4.85, 4.61, 33.08], [-3.19, 9.55, 33.12], [-3.2, 3.11, 33.12], [0.01, 6.45, 33.12], [0.12, 3.1, 33.07], [-3.3, 6.45, 33.07], [-2.92, 6.26, 30.99], [-0.26, 3.31, 30.99], [-3.24, 3.11, 31.0], [0.04, 6.43, 31.01], [-1.59, 4.78, 31.0], [1.43, 4.7, 31.0], [-4.61, 4.85, 31.01], [-1.6, 7.96, 31.01], [-1.6, 1.6, 31.01], [-1.69, 1.69, 28.93], [-1.52, 7.89, 28.93], [1.65, 4.96, 28.94], [-4.82, 4.57, 28.94], [-3.18, 9.55, 28.89], [-3.2, 3.16, 28.86], [0.03, 6.41, 28.87], [0.12, 3.05, 28.96], [-3.31, 6.5, 28.96]], "relaxed_positions_A": [[-1.59, 4.78, 6.66], [-3.18, 3.18, 6.63], [-3.18, 3.18, 8.83], [-1.59, 4.78, 8.82], [-1.59, 4.78, 11.05], [-3.18, 3.18, 11.05], [-3.18, 3.18, 13.3], [-1.59, 4.78, 13.3], [-1.59, 4.78, 15.55], [-3.18, 3.18, 15.55], [-3.18, 3.18, 17.81], [-1.59, 4.78, 17.81], [-1.59, 4.78, 20.06], [-3.18, 3.18, 20.06], [-3.18, 3.18, 22.29], [-1.59, 4.78, 22.28], [-1.59, 4.78, 24.51], [-3.19, 3.17, 24.55], [-3.12, 3.22, 26.82], [-1.59, 4.78, 26.64], [-1.59, 7.96, 6.66], [-3.18, 6.37, 6.63], [-3.18, 6.37, 8.83], [-1.59, 7.96, 8.82], [-1.59, 7.96, 11.05], [-3.18, 6.37, 11.05], [-3.18, 6.37, 13.3], [-1.59, 7.96, 13.3], [-1.59, 7.96, 15.55], [-3.18, 6.37, 15.55], [-3.18, 6.37, 17.81], [-1.59, 7.96, 17.81], [-1.59, 7.96, 20.06], [-3.18, 6.37, 20.06], [-3.18, 6.37, 22.29], [-1.59, 7.96, 22.31], [-1.58, 7.96, 24.53], [-3.2, 6.37, 24.54], [-3.15, 6.31, 26.77], [-1.62, 7.97, 26.84], [-4.78, 4.78, 6.66], [-3.18, 9.55, 6.63], [-6.37, 3.18, 8.83], [-4.78, 4.78, 8.82], [-4.78, 4.78, 11.05], [0.0, 0.0, 11.05], [-6.37, 3.18, 13.3], [-4.78, 4.78, 13.3], [-4.78, 4.78, 15.55], [-6.37, 3.18, 15.55], [-6.37, 3.18, 17.81], [-4.78, 4.78, 17.81], [-4.78, 4.78, 20.06], [-6.37, 3.18, 20.06], [-3.18, 9.55, 22.29], [-4.78, 4.77, 22.31], [-4.77, 4.78, 24.53], [0.0, 0.0, 24.55], [-6.37, 3.18, 26.72], [-4.76, 4.77, 26.83], [1.59, 4.78, 6.66], [0.0, 3.18, 6.63], [0.0, 3.18, 8.83], [1.59, 4.78, 8.82], [1.59, 4.78, 11.05], [0.0, 3.18, 11.05], [0.0, 3.18, 13.3], [1.59, 4.78, 13.3], [1.59, 4.78, 15.55], [0.0, 3.18, 15.55], [0.0, 3.18, 17.81], [1.59, 4.78, 17.81], [1.59, 4.78, 20.06], [0.0, 3.18, 20.06], [-0.0, 3.18, 22.29], [1.59, 4.78, 22.31], [1.59, 4.77, 24.53], [0.01, 3.18, 24.54], [-0.04, 3.24, 26.77], [1.58, 4.79, 26.82], [-1.59, 1.59, 6.66], [0.0, 6.37, 6.63], [0.0, 6.37, 8.83], [-1.59, 1.59, 8.82], [-1.59, 1.59, 11.05], [0.0, 6.37, 11.05], [0.0, 6.37, 13.3], [-1.59, 1.59, 13.3], [-1.59, 1.59, 15.55], [0.0, 6.37, 15.55], [0.0, 6.37, 17.81], [-1.59, 1.59, 17.81], [-1.59, 1.59, 20.06], [0.0, 6.37, 20.06], [0.0, 6.37, 22.29], [-1.59, 1.59, 22.31], [-1.61, 1.59, 24.53], [0.0, 6.38, 24.55], [-0.06, 6.34, 26.82], [-1.57, 1.58, 26.84], [-3.25, 6.51, 39.33], [0.1, 3.01, 39.33], [-3.1, 3.38, 39.32], [-0.11, 6.15, 39.32], [-1.6, 4.79, 39.53], [1.48, 4.68, 39.56], [-4.67, 4.86, 39.56], [-1.46, 7.77, 39.48], [-1.69, 1.81, 39.47], [-1.44, 1.47, 37.41], [-1.74, 8.08, 37.41], [1.68, 4.91, 37.39], [-4.86, 4.63, 37.39], [-3.18, 9.55, 37.39], [-3.2, 3.15, 37.4], [0.02, 6.4, 37.41], [0.05, 3.16, 37.39], [-3.23, 6.39, 37.39], [-3.04, 6.32, 35.29], [-0.15, 3.24, 35.29], [-3.14, 3.32, 35.27], [-0.05, 6.23, 35.27], [-1.59, 4.78, 35.27], [1.54, 4.67, 35.28], [-4.73, 4.89, 35.28], [-1.47, 7.91, 35.3], [-1.72, 1.64, 35.3], [-1.46, 1.55, 33.17], [-1.72, 7.99, 33.16], [1.64, 4.93, 33.14], [-4.82, 4.63, 33.14], [-3.18, 9.55, 33.17], [-3.21, 3.07, 33.19], [0.02, 6.48, 33.19], [0.1, 3.14, 33.2], [-3.28, 6.41, 33.2], [-3.02, 6.3, 31.07], [-0.16, 3.25, 31.07], [-3.14, 3.34, 31.06], [-0.05, 6.22, 31.06], [-1.59, 4.78, 31.09], [1.58, 4.68, 31.09], [-4.76, 4.88, 31.09], [-1.5, 7.94, 31.09], [-1.69, 1.61, 31.09], [-1.41, 1.57, 29.0], [-1.77, 7.99, 29.0], [1.49, 4.76, 29.0], [-4.68, 4.79, 29.0], [-3.18, 9.55, 28.94], [-3.26, 3.06, 28.98], [0.08, 6.49, 28.98], [0.06, 3.18, 28.94], [-3.25, 6.37, 28.94]], "largest_force_eV_per_A": 0.059}, "notes_on_the_results": {"warnings": ["The Fermi level has reached r²SCAN's own conduction band, whose carriers hold it back, so the barriers are less sure. The edges are read just behind the relaxed atoms."]}, "run_times": ["structure search with the learned potential PET-MAD and D3 (154 atoms): 246 s on 16 vCPUs (Intel Xeon).", "r²SCAN+rVV10 potentials and edges of a bulk crystal in our DFT code (2 atoms): 3 s on 16 vCPUs (AMD EPYC).", "HSE06 band edges of a bulk crystal in our DFT code (2 atoms): 4 s on 16 vCPUs (AMD EPYC).", "r²SCAN+rVV10 relaxation of a slab in our DFT code, 4 runs (54 to 154 atoms): 58 to 485 s each on 16 vCPUs (Intel Xeon).", "r²SCAN+rVV10 single point of a slab in our DFT code (154 atoms): 336 s on 60 vCPUs (Intel Xeon).", "r²SCAN+rVV10 single point of a slab in our DFT code, 2 runs (54 to 100 atoms): 106 to 316 s each on 16 vCPUs (Intel Xeon)."]}